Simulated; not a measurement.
{"property": "local vibrational modes of a defect", "host": "wurtzite GaN", "formula": "GaN", "defect": "P on a site of N paired with an interstitial N", "symbol": "P_N–N_i", "charge": "0", "space_group_of_the_host": "P6_3mc", "series": ["Local modes of an interstitial N paired with another defect, in wurtzite GaN", "Local modes of P_N–N_i in wurtzite GaN, by charge", "Local modes of P_N–N_i(0) across hosts"], "method": "Every value is calculated by DFT, and not measured, in the plane-wave PAW program VASP 6.6.1, and is in the meta-GGA r²SCAN unless it's under another method's name. The cell has 72 sites, on the lattice of r²SCAN in our DFT code, with one mean-value k-point, a cutoff of 500 eV and the PAW files Ga_d_GW, N_GW_new and P_GW. Each run began with a rough one in PBEsol. The form and spin that it starts from were the lowest at this charge in HSE06, in a search of many sites, shapes and spins in our DFT code, on an earlier build, and in further relaxations that bettered it, in which this charge is stable for some Fermi levels. That leaves out states whose carrier spreads into the host's bands. Such a search misses a lower form in about 4% of cases. r²SCAN relaxed that start, and moved each light atom (P#1 and N#2) by ±0.02 Å along three axes. The other force constants began as the perfect supercell's in r²SCAN, with guessed springs for new bonds. Those that a local mode needs were then calculated, by further moves along it, until at least 95% of it lay along calculated moves. That analysis is by our own code. To compare methods, the screened hybrid HSE06 and the GGAs PBEsol and RPBE were each set to relax the defect in that cell, and to move it there along the highest of those modes, up to three (only the highest of a degenerate set), allowing for a small change in their shape. All keep that one lattice. Each method's own would change its values. There is no dispersion term, spin–orbit coupling, temperature or zero-point expansion of the lattice.", "lab_check": "For modes of heavier atoms, r²SCAN passed a check against 45 measured lines in semiconductors, with none in an oxide. It found no mode for one. Its harmonic values of the rest were 2.0% off on average and 9% at worst, and its changes between defects in one host were 8% off, with the right sign in 269 of the 270 that were over 3%. HSE06 was about 2% off, and PBEsol and RPBE 3 to 4% too low. Over both H and heavier atoms, 45 isotope shifts were 4.6% off. Most of the measured lines were read in abstracts, reviews and tables, and no mode in a gap of the host's bands was among them.", "known_error": "In 95 defects in oxides, nitrides and other crystals with wide gaps, a cell of about twice this size changed local modes by 0.5% on average and 2.6% at most, but for one that relaxed otherwise. A 2×2×2 k-mesh changed those of about 120 defects by 0.2% on average and 3% at most. Harder PAW files at 950 eV changed 115 defects' modes by 0.5% on average and 7% at most. Moving every atom changed three defects' by at most 0.2%. A mode near a band's edge can count as local in one cell and not in another, and one can be missed if it's weakly localised, above all in a gap, or if it lies mostly on a displaced neighbour. Under 1,000 cm⁻¹ HSE06's values, which come from its forces, are now and then rough. ", "definitions": "A local mode here lies outside the perfect crystal's phonon bands (over 1% above their top, or in a gap and 2.5% clear of them), and has at least 30% of its kinetic energy on the light atoms and their neighbours. The defect's other atoms may have modes of their own, which are given apart, and only where they were calculated and lie over 2% above the bands. The point group is that of the atoms within about 3 Å of the defect, to 0.05 Å. Modes that it makes degenerate are given as one, at their mean, since the cell's shape and its k-points can split them, and can lower the point group too. Wavenumbers are harmonic unless they're called anharmonic, and are for each element's commonest isotope. Whether a mode shows in infrared absorption or Raman scattering isn't calculated. A light atom's force constants and own wavenumbers are with every other atom held, along its three principal axes, and aren't lines of a spectrum. Its quartiles are those of the wavenumbers among which its kinetic energy along that axis is shared once all atoms move. Inside the host's bands these are rough, since they rest mostly on the perfect crystal's force constants, and are no sharp lines. A small v is a vacancy.", "notes": ["The two parts aren't bonded to each other, but lie on opposite sides of one Ga."], "structure_in_r²SCAN": {"shape": "One P lies on a 4-fold site of N, with 4 Ga at 2.21 to 2.31 Å. One N lies 0.73 Å from a 4-fold site of N, with 1 N at 1.35 Å and 3 Ga at 1.92 to 2.12 Å. Those two atoms are 4.41 Å apart. Of the host's other atoms, these have drawn apart: N–Ga from 1.95 to 2.65 Å and N–Ga from 1.95 to 2.66 Å.", "point_group": "Cs", "atoms_Å": {"P#1": "0.000 0.000 0.000", "N#2": "0.365 -0.214 -4.393", "N#3": "-0.457 0.267 -5.349", "Ga#4": "1.881 0.963 -4.308", "Ga#5": "0.083 -2.114 -4.307", "Ga#6": "0.020 -0.011 -2.313", "Ga#7": "1.766 1.011 0.859", "Ga#8": "-1.777 1.030 0.815", "Ga#9": "-0.016 -2.037 0.864", "Ga#10": "-0.053 0.033 -7.211"}, "largest_force_left_eV/Å": 0.009}, "electrons_in_r²SCAN": {"net_spin_μB": 1, "moments_in_the_atoms'_spheres_μB": {"N#2": 0.16, "N#3": 0.47}, "least_gap_within_one_spin_at_the_k_point_eV": 1.23, "energies_of_other_net_spins_above_it_unrelaxed_eV": {"3 μB": 2.93}}, "top_of_the_host's_phonon_bands_in_r²SCAN": "742 cm⁻¹, from the force constants of a perfect cell of 156 sites. Those lack the long-range field of the longest longitudinal optical waves, which may lie higher, or in a gap. Without that field a gap among the optical bands can also close, and a mode in it then isn't listed.", "local_modes": [{"r²SCAN_wavenumber_cm⁻¹": 1263, "degeneracy": 1, "lies": "70% above the host's phonon bands", "motion": "It mainly stretches N#3–N#2.", "shares_of_its_kinetic_energy": {"N#3": 0.52, "N#2": 0.48}, "moves_for_a_longest_of_1": {"N#2": "0.60 -0.35 0.67", "N#3": "-0.62 0.36 -0.70"}, "changes_of_bonds_with_those_moves": {"N#2–N#3": 1.96, "N#2–Ga#4": -0.29, "N#2–Ga#5": -0.29, "N#2–Ga#6": -0.53}, "direction_of_N#2's_move": "46° from the c axis", "isotopes_in_r²SCAN": [{"change": "¹⁵N in place of ¹⁴N at N#2", "wavenumber_cm⁻¹": 1243, "shift_cm⁻¹": -20.2}, {"change": "¹⁵N in place of ¹⁴N at N#3", "wavenumber_cm⁻¹": 1241, "shift_cm⁻¹": -21.8}], "by_method_cm⁻¹": {"r²SCAN": 1263, "HSE06": 1325, "PBEsol": 1262, "RPBE": 1252}, "methods'_range_as_%_of_their_mean": 5.7}, {"r²SCAN_wavenumber_cm⁻¹": 782, "degeneracy": 1, "lies": "5% above the host's phonon bands, but so near them that the longest longitudinal optical waves, which the cell lacks, may reach it", "motion": "It's mostly a motion of other atoms, with under a tenth of its kinetic energy on P#1 and N#2.", "shares_of_its_kinetic_energy": {"N#3": 0.85, "Ga#10": 0.02}, "moves_for_a_longest_of_1": {"N#2": "0.09 -0.05 -0.09", "N#3": "-0.59 0.34 0.73", "Ga#10": "0.02 -0.01 -0.07"}, "changes_of_bonds_with_those_moves": {"N#2–Ga#6": 0.11}, "isotopes_in_r²SCAN": [{"change": "¹⁵N in place of ¹⁴N at N#3", "wavenumber_cm⁻¹": 760, "shift_cm⁻¹": -22.0}], "by_method_cm⁻¹": {"r²SCAN": 782, "HSE06": 779, "PBEsol": 764, "RPBE": 766}, "methods'_range_as_%_of_their_mean": 2.4}, {"r²SCAN_wavenumber_cm⁻¹": 466, "degeneracy": 1, "lies": "in the gap between the host's phonon bands, from 342 to 538 cm⁻¹", "shares_of_its_kinetic_energy": {"P#1": 0.74, "Ga#7": 0.14, "Ga#8": 0.09}, "moves_for_a_longest_of_1": {"P#1": "-0.98 -0.17 -0.03", "N#2": "0.06 -0.03 -0.01", "Ga#7": "0.24 0.12 0.11", "Ga#8": "0.19 -0.09 -0.08", "Ga#9": "0.03 0.05 -0.01"}, "changes_of_bonds_with_those_moves": {"P#1–Ga#7": 1.17, "P#1–Ga#8": -0.93, "P#1–Ga#9": -0.2}, "direction_of_P#1's_move": "88° from the c axis", "by_method_cm⁻¹": {"r²SCAN": 466, "HSE06": 466, "PBEsol": 452, "RPBE": 461}, "methods'_range_as_%_of_their_mean": 3.1}, {"r²SCAN_wavenumber_cm⁻¹": 464, "degeneracy": 1, "lies": "in the gap between the host's phonon bands, from 342 to 538 cm⁻¹", "shares_of_its_kinetic_energy": {"P#1": 0.74, "Ga#9": 0.14, "Ga#8": 0.06}, "moves_for_a_longest_of_1": {"P#1": "-0.17 0.99 0.00", "Ga#7": "-0.07 -0.07 -0.04", "Ga#8": "0.15 -0.11 -0.07", "Ga#9": "0.00 -0.27 0.11"}, "changes_of_bonds_with_those_moves": {"P#1–Ga#7": -0.41, "P#1–Ga#8": -0.79, "P#1–Ga#9": 1.2}, "direction_of_P#1's_move": "90° from the c axis"}, {"r²SCAN_wavenumber_cm⁻¹": 461, "degeneracy": 1, "lies": "in the gap between the host's phonon bands, from 342 to 538 cm⁻¹", "shares_of_its_kinetic_energy": {"N#2": 0.57, "N#3": 0.2, "Ga#5": 0.04, "Ga#4": 0.04}, "moves_for_a_longest_of_1": {"P#1": "-0.03 0.01 0.06", "N#2": "-0.85 0.50 0.14", "N#3": "-0.42 0.24 -0.33", "Ga#4": "0.11 0.04 0.01", "Ga#5": "0.02 -0.12 0.01", "Ga#6": "0.06 -0.04 -0.01", "Ga#10": "0.01 0.00 0.07"}, "changes_of_bonds_with_those_moves": {"N#2–Ga#4": 0.47, "N#2–Ga#5": 0.48, "N#2–Ga#6": -0.35}, "direction_of_N#2's_move": "82° from the c axis", "isotopes_in_r²SCAN": [{"change": "¹⁵N in place of ¹⁴N at N#2", "wavenumber_cm⁻¹": 452, "shift_cm⁻¹": -8.8}, {"change": "¹⁵N in place of ¹⁴N at N#3", "wavenumber_cm⁻¹": 458, "shift_cm⁻¹": -3.0}]}, {"r²SCAN_wavenumber_cm⁻¹": 433, "degeneracy": 1, "lies": "in the gap between the host's phonon bands, from 342 to 538 cm⁻¹", "shares_of_its_kinetic_energy": {"P#1": 0.6, "N#2": 0.1, "Ga#6": 0.08, "Ga#8": 0.04, "Ga#9": 0.04, "N#3": 0.04, "Ga#7": 0.04}, "moves_for_a_longest_of_1": {"P#1": "-0.03 0.00 1.00", "N#2": "-0.03 0.01 0.62", "N#3": "0.20 -0.12 0.31", "Ga#4": "-0.02 -0.01 -0.06", "Ga#5": "0.00 0.03 -0.05", "Ga#6": "0.02 -0.01 -0.25", "Ga#7": "-0.12 -0.07 -0.09", "Ga#8": "0.12 -0.07 -0.12", "Ga#9": "0.00 0.15 -0.10", "Ga#10": "-0.02 0.01 -0.08"}, "changes_of_bonds_with_those_moves": {"P#1–Ga#7": -0.53, "P#1–Ga#8": -0.56, "P#1–Ga#9": -0.57, "P#1–Ga#6": 1.25, "N#2–Ga#6": -0.86}, "direction_of_P#1's_move": "2° from the c axis", "isotopes_in_r²SCAN": [{"change": "¹⁵N in place of ¹⁴N at N#2", "wavenumber_cm⁻¹": 432, "shift_cm⁻¹": -1.1}]}, {"r²SCAN_wavenumber_cm⁻¹": 414, "degeneracy": 1, "lies": "in the gap between the host's phonon bands, from 342 to 538 cm⁻¹", "motion": "It's shared by P#1 and N#2.", "shares_of_its_kinetic_energy": {"N#2": 0.54, "N#3": 0.12, "P#1": 0.12, "Ga#10": 0.07}, "moves_for_a_longest_of_1": {"P#1": "0.00 -0.01 0.31", "N#2": "0.21 -0.12 -0.97", "N#3": "-0.24 0.14 -0.38", "Ga#7": "-0.04 -0.02 -0.04", "Ga#8": "0.05 -0.03 -0.01", "Ga#9": "0.00 0.04 -0.04", "Ga#10": "0.03 -0.02 0.15"}, "changes_of_bonds_with_those_moves": {"P#1–Ga#7": -0.17, "P#1–Ga#8": -0.17, "P#1–Ga#9": -0.18, "P#1–Ga#6": 0.32, "N#2–Ga#6": 1.0}, "direction_of_N#2's_move": "14° from the c axis", "isotopes_in_r²SCAN": [{"change": "¹⁵N in place of ¹⁴N at N#2", "wavenumber_cm⁻¹": 406, "shift_cm⁻¹": -8.3}]}], "light_atoms_in_r²SCAN": [{"atom": "P#1", "neighbours_Å": {"Ga#7": 2.209, "Ga#8": 2.209, "Ga#9": 2.212, "Ga#6": 2.313}, "principal_axes": [{"axis": "0.96 0.28 0.02", "force_constant_eV/Å²": 20.8, "own_wavenumber_cm⁻¹": 427, "quartiles_cm⁻¹": [470, 470, 470]}, {"axis": "0.28 -0.96 0.00", "force_constant_eV/Å²": 20.6, "own_wavenumber_cm⁻¹": 425, "quartiles_cm⁻¹": [460, 460, 460]}, {"axis": "0.02 0.01 -1.00", "force_constant_eV/Å²": 18.7, "own_wavenumber_cm⁻¹": 405, "quartiles_cm⁻¹": [410, 430, 430]}]}, {"atom": "N#2", "neighbours_Å": {"N#3": 1.35, "Ga#4": 1.921, "Ga#5": 1.923, "Ga#6": 2.118}, "principal_axes": [{"axis": "-0.63 0.37 -0.69", "force_constant_eV/Å²": 44.3, "own_wavenumber_cm⁻¹": 928, "quartiles_cm⁻¹": [430, 670, 1260]}, {"axis": "0.50 0.86 0.00", "force_constant_eV/Å²": 21.3, "own_wavenumber_cm⁻¹": 642, "quartiles_cm⁻¹": [600, 650, 730]}, {"axis": "0.59 -0.35 -0.73", "force_constant_eV/Å²": 10.6, "own_wavenumber_cm⁻¹": 453, "quartiles_cm⁻¹": [410, 430, 460]}]}], "bonds_by_method_Å": {"mean from P#1 to Ga#7, Ga#8 and Ga#9": {"r²SCAN": 2.21, "HSE06": 2.215, "PBEsol": 2.215, "RPBE": 2.212}, "N#2–N#3": {"r²SCAN": 1.35, "HSE06": 1.341, "PBEsol": 1.347, "RPBE": 1.353}}, "host_crystal": {"primitive_cell_Å": ["3.1839 0.0000 0.0000", "-1.5920 2.7574 0.0000", "0.0000 0.0000 5.1846"], "supercell_matrices": {"72 sites": [[-2, 1, 1], [2, -1, 1], [3, 3, 1]]}}, "run_times": ["r²SCAN relaxation, force constants and local modes, in VASP, in the small cell (73 atoms): 9,481 s on 16 vCPUs (AMD EPYC).", "HSE06 relaxation and displacements, in VASP, in the small cell (73 atoms): 3,512 s on 32 vCPUs (Intel Xeon).", "PBEsol relaxation and displacements, in VASP, in the small cell (73 atoms): 1,293 s on 16 vCPUs (AMD EPYC).", "RPBE relaxation and displacements, in VASP, in the small cell (73 atoms): 1,293 s on 16 vCPUs (AMD EPYC).", "r²SCAN single point at another spin, in VASP, in the small cell (73 atoms): 175 s on 16 vCPUs (Intel Xeon)."]}